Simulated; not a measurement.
{"reaction": "Ir(Me-amd)(CO)2 + OH → Ir(CH3NC(CH3)NCH2)(CO)2 + H2O", "what": "Abstraction in the gas: OH takes H from C.", "abbreviations": {"Me-amd": "N,N'-dimethylacetamidinate, C4H9N2"}, "about": "One reaction of two uncharged molecules in the gas. The first is a precursor for atomic layer or chemical vapour deposition, a fragment of one or the product of its earlier exchanges, and the other a co-reactant, etchant, by-product or radical that it may meet. Such reactions run where doses overlap, and are only analogues of those on a surface. The reaction was listed by rule, so the same pair may react faster in another way, and its molecules may never have been made. Each is taken as a monomer, though some, such as BH3 and many of Al's, dimerise. Formulas show which atoms are joined, and no multiple bonds.", "method": {"program": "PySCF 2.15.1, in Gaussian basis sets with density fitting. Elements beyond Kr have scalar-relativistic core potentials, and lighter ones no relativity.", "search": "The learned potential OrbMol-v2 searched each molecule's shapes, conformers and spins. It sought the path from random guesses with the bonds half made, and by drawing the free molecules together, and followed each saddle down on both sides. Isomers of one complex are taken to interconvert freely.", "structures": "The lowest few forms of each molecule and the lowest path's saddles were relaxed in ωB97X-D3(BJ), in def2-TZVP with def2-SVP on C and H. So were that path's intermediates, and the reactants' complex and the deepest one where the potential binds them by over 34 kJ/mol, in one whole spin. That functional also gave the harmonic vibrations (by finite differences), the dipoles, the Mayer bond orders and the Hirshfeld charges, whose free atoms are spherical, spin-restricted Hartree–Fock ones.", "energies": "Single points on those structures in def2-TZVPD, with no counterpoise correction. ωB97M-V is the main method, and each molecule has the spin that is lowest in it. Open shells are unrestricted, and so is a singlet saddle, pair's complex or molecule with a partly filled d shell, where ωB97X-D3(BJ) finds that lower. Those states were tested for stability only in that functional, from which the others start. The d⁰ molecules of Cr, Ru and Os were tested too, unless a doubt says otherwise, but are taken as open shells only where all four functionals prefer that by 8 kJ/mol or more, since exact exchange favours it. Other singlet molecules are restricted and untested. r²SCAN has no exact exchange, and usually puts barriers too low. Spin–orbit coupling is left out, but for the levels of free O, OH and halogen atoms, which are from separate first-order PBE0 runs in our DFT code.", "thermal_terms": "Ideal gases at 1 bar, of rigid rotors with unscaled harmonic vibrations, each in one conformer. The entropy of modes under about 100 cm⁻¹ is damped by Grimme's formula. All the methods share these terms.", "rates": "Transition-state theory from the free reactants over each saddle, with Eckart's tunnelling. That is in series with their meeting, as hard spheres 5 Å across, and with the products' parting, by detailed balance with such a meeting (or for a single product, with its falling apart at kT/h). They're forward rates, in the limit of high pressure, with any complex in a steady state. An error of 10 kJ/mol changes one eightfold at 300 °C. The shared entropies' error can be tenfold too, and isn't in the spread."}, "known_errors": ["Against measurements on small molecules, ωB97M-V missed three of our five marks. Its reaction enthalpies are off by 7 kJ/mol on average (8%) in 27 cases with no transition metal, which passed, and by 20 (24%) in 14 with one, which missed. Its 16 rates of abstraction are off threefold on average, which passed. Its 12 other rates are off twentyfold, and their changes between like cases by 106%, which missed. The worst are its only two of transition metals: Ti(NMe2)4 with NH3 is ten million times too slow, for no known reason, and Fe(CO)4 with H2, which changes spin, 20,000 times too fast. Its 20 activation energies are off by 7 kJ/mol (42%), which missed. In that order CCSD(T), which lacks that Ti case, is off by 6%, 16%, elevenfold, eightfold and 21%. Four more cases have no calculated rate. Nearly all the rates are of silanes and germanes, and none is of Mo, W, Ru, Rh or Ir, nor of an exchange between centres, a silylation, an addition to an oxo or a transfer of O.", "In 47 random cases with a rate, most of them small, a separate search from other random starts gave one over ten times higher in 1 (2%), by 300,000 times, and over ten times lower in 2.", "DFT refines only the potential's lowest saddle for a stage, unless that fails. "], "molecules": {"Ir(Me-amd)(CO)2": {"spin": "singlet", "reacting_bonds": ["C–H 1.10 Å, order 0.95"], "charges_e": ["Ir +0.06", "C -0.07"], "dipole_D": 4.9, "symmetry_number": 1}, "OH": {"spin": "doublet", "dipole_D": 1.75, "symmetry_number": 1}, "Ir(CH3NC(CH3)NCH2)(CO)2": {"search": "This form is from a further search, which started from a like molecule's form. It's 3 kJ/mol under the first search's in ωB97M-V, from which the path was sought.", "spin": "doublet", "charges_e": ["Ir +0.07"], "dipole_D": 4.16, "symmetry_number": 1}, "H2O": {"spin": "singlet", "reacting_bonds": ["O–H 0.96 Å, order 1.00"], "dipole_D": 2.05, "symmetry_number": 2}}, "reaction_enthalpy_at_298_K_kJ_mol": {"ωB97M-V": -128.7, "PW6B95-D3(BJ)": -135.8, "PBE0-D3(BJ)": -133.3, "r²SCAN-D4": -139.0, "range": "10.3 kJ/mol, 8% of their mean size", "signs": "agree"}, "of_which_zero_point_kJ_mol": -1.7, "reaction_entropy_at_298_K_J_mol_K": -2.2, "ωB97M-V_reaction_free_energy_at_1_bar_kJ_mol": {"100 °C": -128.5, "200 °C": -129.2, "300 °C": -130.2, "400 °C": -131.3}, "paths": [{"whole_spin": "doublet", "tries": 200, "path": "The lowest that one search found. A lower one may exist.", "another_search": "Those tries were in two searches, of which the other gave a fall through the same pass as a saddle here, and so only a ceiling on this rate.", "stages": [{"saddle_between": "the reactants' complex and the products' complex, by descents on the potential, whose saddle is like this one", "imaginary_mode_cm-1": "409i", "enthalpy_over_the_free_reactants_at_298_K_kJ_mol": {"ωB97M-V": -17.6, "PW6B95-D3(BJ)": -29.6, "PBE0-D3(BJ)": -31.3, "r²SCAN-D4": -48.4, "range": "30.8 kJ/mol, 97% of their mean size", "signs": "agree"}, "of_which_zero_point_kJ_mol": 2.0, "entropy_at_298_K_J_mol_K": -147.6, "parting": ["C–H 1.16 Å, order 0.82"], "forming": ["O–H 1.56 Å, order 0.19"], "charge_on_the_first_reactants_atoms_e": 0.1, "spin_on_them": 0.25, "structure_Å": "Ir 0.00 0.00 0.00; C -1.45 -1.93 2.13; H -1.25 -2.56 3.01; H -1.99 -2.51 1.36; H -2.18 -1.11 2.49; N -0.28 -1.33 1.58; C 0.63 -0.71 2.34; C 0.73 -0.86 3.82; H 1.66 -0.42 4.21; H 0.69 -1.92 4.11; H -0.13 -0.35 4.29; N 1.35 0.10 1.58; C 2.38 0.99 2.06; H 2.92 1.41 1.20; H 1.97 1.84 2.64; H 3.12 0.46 2.69; C -1.38 -0.44 -1.16; O -2.24 -0.74 -1.86; C 0.55 1.38 -1.12; O 0.90 2.26 -1.77; O -2.56 0.38 2.71; H -2.12 0.66 1.88"}], "lowest_complexes_found": [{"what": "the products' complex", "enthalpy_over_the_free_reactants_at_298_K_kJ_mol": {"ωB97M-V": -146.7, "PW6B95-D3(BJ)": -152.1, "PBE0-D3(BJ)": -151.1, "r²SCAN-D4": -159.1, "range": "12.4 kJ/mol, 8% of their mean size", "signs": "agree"}, "entropy_at_298_K_J_mol_K": -115.4, "parting": ["C–H 3.77 Å, order 0.00"], "forming": ["O–H 0.97 Å, order 0.97"], "charge_on_the_first_reactants_atoms_e": 0.16, "spin_on_them": 1.0}, {"what": "the reactants' complex", "enthalpy_over_the_free_reactants_at_298_K_kJ_mol": {"ωB97M-V": -124.0, "PW6B95-D3(BJ)": -114.4, "PBE0-D3(BJ)": -116.2, "r²SCAN-D4": -136.0, "range": "21.6 kJ/mol, 18% of their mean size", "signs": "agree"}, "entropy_at_298_K_J_mol_K": -151.0, "parting": ["C–H 1.10 Å, order 0.95"], "forming": ["O–H 2.92 Å, order 0.00"], "other_bonds_between_the_two": ["Ir–O 2.12 Å, order 0.72"], "charge_on_the_first_reactants_atoms_e": 0.29, "spin_on_them": 0.77}]}], "rates": {"°C": [100, 200, 300, 400], "log10_rate_constant_cm3_per_molecule_and_s": {"ωB97M-V": [-11.7, -12.0, -12.2, -12.3], "PW6B95-D3(BJ)": [-10.1, -10.7, -11.1, -11.3], "PBE0-D3(BJ)": [-9.9, -10.5, -10.9, -11.2], "r²SCAN-D4": [-9.3, -9.3, -9.6, -9.9], "range": [2.4, 2.7, 2.6, 2.4]}, "ωB97M-V_log10_chance_per_collision": [-2.4, -2.8, -3.0, -3.1], "ωB97M-V_limited_at_300_°C_by": "a saddle", "ωB97M-V_tunnelling_factor_at_the_highest_saddle": [1.0, 1.0, 1.0, 1.0]}, "doubts": ["Some of these results are doubtful; see the notes after them."], "notes_on_the_results": {"doubts": ["Its highest saddle lies below the free reactants in electronic energy, where transition-state theory overstates the rate. No barrier was sought on the way into the complex before it."]}, "run_times": ["search over shapes, conformers and spins, with the learned potential OrbMol-v2, 4 runs (2 to 20 atoms): 9 to 117 s each on 4 vCPUs (AMD EPYC, Intel Xeon).", "ωB97X-D3(BJ) relaxations and vibrations, and single points in four functionals, in PySCF, 2 runs (19 to 20 atoms): 1,633 to 2,813 s each on 16 vCPUs (AMD EPYC).", "ωB97X-D3(BJ) relaxations and vibrations, and single points in four functionals, in PySCF, 2 runs (2 to 3 atoms): 7 to 18 s each on 4 vCPUs (AMD EPYC).", "ωB97X-D3(BJ) relaxations and vibrations, and single points in four functionals, in PySCF (19 atoms): 4,396 s on 8 vCPUs (AMD EPYC).", "search for a reaction's path, with the learned potential OrbMol-v2, 2 runs (22 atoms): 640 to 1,188 s each on 16 vCPUs (AMD EPYC).", "ωB97X-D3(BJ) saddle search and vibrations, and single points in four functionals, in PySCF (22 atoms): 1,931 s on 16 vCPUs (AMD EPYC).", "ωB97X-D3(BJ) relaxation of a complex, its vibrations, and single points in four functionals, in PySCF, 4 runs (22 atoms): 2,726 to 3,891 s each on 16 vCPUs (AMD EPYC).", "ωB97X-D3(BJ) single points along a path, in PySCF (22 atoms): 4,957 s on 16 vCPUs (AMD EPYC)."]}